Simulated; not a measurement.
{"formula": "PdPt3Ga2", "space_group": "Pmc2_1", "property": "Bader charges", "method": {"name": "r²SCAN, with Bader's analysis of the density", "program": "our DFT code", "known_error": "In our tests on over 100 crystals, our DFT code's and VASP's mean charges of an element differed by 0.01 e in the median, and by about 0.3 e at most, in perchlorates, where our DFT code's match a calculation with all the electrons."}, "notes": ["Sites are numbered by element in the order of the structure's list, and are given only where an element's atoms differ by 0.05 e or more.", "A Bader charge is not an oxidation state: in a salt it's usually smaller, and in an alloy it also counts how the atoms share the space.", "Our own script averages the atoms' charges, and gives any maximum of the density on a bond between two like atoms of a non-metal or metalloid to those atoms.", "Electrons between the atoms, as in an electride, count as an atom's unless the density has a maximum there.", "The values leave out spin–orbit coupling."], "structure": {"cell": {"a": 4.068, "b": 7.859, "c": 5.567}, "sites": [["Pd", "2a", 0, 0.0439, 0], ["Pt", "2a", 0, 0.3184, 0.3823], ["Pt", "2b", 0.5, 0.182, 0.704], ["Pt", "2b", 0.5, 0.4524, 0.0845], ["Ga", "2a", 0, 0.3557, 0.8396], ["Ga", "2b", 0.5, 0.14, 0.2501]], "relaxed_in": "r²SCAN", "starting_structure": "a guess, made by putting other elements into another crystal's structure, and relaxing or resizing it with learned potentials"}, "values": {"mean_charges_e": {"Pd": -0.18, "Pt": -0.53, "Ga": 0.89}, "charges_of_unlike_sites_e": {"Pt1": -0.55, "Pt2": -0.6, "Pt3": -0.44, "Ga1": 0.92, "Ga2": 0.86}, "mean_basin_volumes_Å3": {"Pd": 15.5, "Pt": 17.7, "Ga": 10.2}}, "ground_state": {"method": "r²SCAN", "program": "our DFT code", "energy_above_hull_meV_per_atom": 0, "magnetic_order": "none"}, "run_times": {"this_property": ["Our DFT code, r²SCAN single point with Bader charges (12 atoms, 490 k-points): 51 s on 4 vCPUs (AMD EPYC)."]}}